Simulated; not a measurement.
{"formula": "Y3HfBi5", "space_group": "P6_3/mcm", "property": "Bader charges", "method": {"name": "r²SCAN+rVV10, with Bader's analysis of the density", "program": "our DFT code", "known_error": "In our tests on over 100 crystals, our DFT code's and VASP's mean charges of an element differed by 0.01 e in the median, and by about 0.3 e at most, in perchlorates, where our DFT code's match a calculation with all the electrons."}, "notes": ["Sites are numbered by element in the order of the structure's list, and are given only where an element's atoms differ by 0.05 e or more.", "A Bader charge is not an oxidation state: in a salt it's usually smaller, and in an alloy it also counts how the atoms share the space.", "Our own script averages the atoms' charges, and gives any maximum of the density on a bond between two like atoms of a non-metal or metalloid to those atoms.", "Electrons between the atoms, as in an electride, count as an atom's unless the density has a maximum there.", "The values leave out spin–orbit coupling."], "structure": {"cell": {"a": 9.498, "c": 6.364}, "sites": [["Y", "6g", 0.38, 0, 0.25], ["Hf", "2b", 0, 0, 0], ["Bi", "4d", "1/3", "2/3", 0], ["Bi", "6g", 0.7323, 0, 0.25]], "relaxed_in": "r²SCAN+rVV10", "starting_structure": "a guess, made by putting other elements into another crystal's structure, and relaxing or resizing it with learned potentials"}, "values": {"mean_charges_e": {"Y": 1.62, "Hf": 1.22, "Bi": -1.22}, "charges_of_unlike_sites_e": {"Bi1": -1.01, "Bi2": -1.35}, "mean_basin_volumes_Å3": {"Y": 17.5, "Hf": 17.1, "Bi": 35.8}}, "ground_state": {"method": "r²SCAN+rVV10", "program": "our DFT code", "energy_above_hull_meV_per_atom": 59, "magnetic_order": "none"}, "run_times": {"this_property": ["Our DFT code, r²SCAN+rVV10 single point with Bader charges (18 atoms, 216 k-points): 32 s on 16 vCPUs (Intel Xeon)."]}}